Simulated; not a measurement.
{"series": "B at the Σ9 (114)[1-10] symmetric tilt boundary of bcc metals", "what_changes": "the host", "about": "These values are gathered from the members' own records, and the series may have further members that aren't given here. A pair of members is compared in the methods that have both. The methods disagree on it if two put it in opposite orders, each by more than any stated margin, and it's otherwise too close to tell if one is within that margin. Signs are counted likewise. A percentage is null where the mean size is within the margin. Agreement between methods doesn't show that they're right.", "quantities": [{"quantity": "segregation energy, in eV: the guest's lowest form at the boundary less its lowest in the bulk, so negative where it's bound", "methods_and_checks": ["r²SCAN relaxations, from a learned potential's search, with the other methods as single points on those structures, scaled to their own lattices. They're at 0 K, with one guest in a small periodic cell. In our tests on 14 cases in metals, twice the area moved the lowest segregation energy by 0.04 eV on average (6% of the mean size, and at most 0.20 eV), and the change in the work of separation by 0.05 eV on average (5% of the mean size, and at most 0.39 eV). Harder searches on other potentials found a form over 0.05 eV lower, in the bulk or at the boundary, in none of 40 random cases, and on the faces in 1 of 40. This sort missed its lab check, of segregation energies in metals. Differences between guests' enthalpies in one metal were off by 0.43 eV, or 139% of their measured size. The median of three of our higher-energy boundaries stood for a polycrystal. Ours is the lowest site's energy at 0 K, while a measurement is made hot, and averages over many sites."], "members": [{"member": "Mo", "r²SCAN": -3.45, "PBEsol": -3.46, "RPBE": -3.19}, {"member": "W", "r²SCAN": -4.23, "PBEsol": -4.15, "RPBE": -3.87}], "agreement": {"margin": 0.05, "all methods": {"on_each_member's_sign": {"agree": 2, "disagree": 0}, "on_each_pair's_order": {"agree": 1, "disagree": 0}}, "PBEsol against r²SCAN": {"on_each_member's_sign": {"agree": 2, "disagree": 0}, "on_each_pair's_order": {"agree": 1, "disagree": 0}, "mean_difference": 0.035, "mean_absolute_difference_as_percent_of_the_mean_size": 1.2, "mean_absolute_difference_in_changes_between_members_as_percent_of_their_mean_size": 11.5}, "RPBE against r²SCAN": {"on_each_member's_sign": {"agree": 2, "disagree": 0}, "on_each_pair's_order": {"agree": 1, "disagree": 0}, "mean_difference": 0.31, "mean_absolute_difference_as_percent_of_the_mean_size": 8.1, "mean_absolute_difference_in_changes_between_members_as_percent_of_their_mean_size": 12.8}}}, {"quantity": "change in the ideal work of separation, in eV for each guest, when the boundary is parted into two free faces, with the guest in its lowest form on or just under either face", "methods_and_checks": ["r²SCAN relaxations, from a learned potential's search, with the other methods as single points on those structures, scaled to their own lattices. They're at 0 K, with one guest in a small periodic cell. In our tests on 14 cases in metals, twice the area moved the lowest segregation energy by 0.04 eV on average (6% of the mean size, and at most 0.20 eV), and the change in the work of separation by 0.05 eV on average (5% of the mean size, and at most 0.39 eV). Harder searches on other potentials found a form over 0.05 eV lower, in the bulk or at the boundary, in none of 40 random cases, and on the faces in 1 of 40. This sort passed its lab check, of the sign of a guest's effect on cohesion in metals. Most of those measurements are loose, and the size of the change is unchecked."], "members": [{"member": "Mo", "r²SCAN": 0.45, "PBEsol": 0.55, "RPBE": 0.51}, {"member": "W", "r²SCAN": 0.38, "PBEsol": 0.46, "RPBE": 0.41}], "agreement": {"margin": 0.05, "all methods": {"on_each_member's_sign": {"agree": 2, "disagree": 0}, "on_each_pair's_order": {"agree": 1, "disagree": 0}}, "PBEsol against r²SCAN": {"on_each_member's_sign": {"agree": 2, "disagree": 0}, "on_each_pair's_order": {"agree": 1, "disagree": 0}, "mean_difference": 0.09, "mean_absolute_difference_as_percent_of_the_mean_size": 21.7, "mean_absolute_difference_in_changes_between_members_as_percent_of_their_mean_size": 28.6}, "RPBE against r²SCAN": {"on_each_member's_sign": {"agree": 2, "disagree": 0}, "on_each_pair's_order": {"agree": 1, "disagree": 0}, "mean_difference": 0.045, "mean_absolute_difference_as_percent_of_the_mean_size": 10.8, "mean_absolute_difference_in_changes_between_members_as_percent_of_their_mean_size": 42.9}}}]}